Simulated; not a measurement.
{"title": "Diffusion of V through tetragonal W₂N, as an interstitial", "series": ["Guests in tetragonal W₂N, between the sites", "V in conducting nitrides, between the sites"], "method": "Plane-wave PAW DFT in our DFT code, in a neutral periodic cell of the ideal crystal, of fixed size, at 0 K, with no zero-point energy or spin–orbit coupling. The learned potential PET-MAD-S 1.6 proposed starting structures, and gives none of the values. r²SCAN relaxed them with quicker settings: a 2×2×2 k-mesh, a smearing of 0.2 eV, coarser grids, larger cores for a host's late metals, and plane waves that fade out around 390 eV. r²SCAN's energies are single points at those structures, on a 6×6×6 mesh (interpolated from a coarser one) with that cutoff at 510 eV and a search for lower electronic and magnetic states, and are extrapolated from a smearing of 0.1 eV to none. PBEsol, RPBE and optB86b-vdW gave single points on the coarse mesh, with spin only where r²SCAN has moments and with those structures stretched to each one's own lattice, and take r²SCAN's correction for the mesh.", "search": "The potential found 17 forms and tried 74 paths between them. r²SCAN then made 27 relaxations, screened the saddles that could matter by single points, and made 23 climbing-image elastic bands, from bent starts. No saddle's vibrations were calculated. The search lets the guest push out a host atom that stays near, but adds no other defect to the ideal crystal. This is diffusion through the perfect lattice, while in a real film grain boundaries are often much faster.", "definitions": "The migration barrier is the highest saddle of the lowest path found on which the guest can travel without end, over the defect's lowest form. The highest saddle over the guest's own element is the solution energy plus the barrier. The guest comes from body-centred cubic V. A relaxation volume is by how much the defect would swell the crystal at a fixed shape (which the bulk modulus also assumes), and directions are on the conventional cell's three axes.", "known_errors": "Interstitials' barriers in compounds haven't been checked against measurements. In tests, a final mesh 1.6 times as dense moved 9 barriers by 0.01 eV on average (0.4% of their size, and 0.03 eV at most), and 21 vacancies' formation energies by 0.03 eV on average (1.4% of their size, and 0.13 eV at most). Cells of twice the size moved 14 barriers by 0.09 eV on average (3.0% of their size, and 0.39 eV at most), and 12 vacancies' formation energies by 0.07 eV on average (2.3% of their size, and 0.29 eV at most). VASP in our DFT code's place moved 7 barriers by 0.01 eV on average (0.3% of their size, and 0.02 eV at most), and 4 vacancies' formation energies by 0.01 eV on average (0.3% of their size, and 0.02 eV at most). The search can miss a lower path or form. Of 53 routes that a test searched again, twice as hard and with other potentials, 4 ended with a saddle or a resting form over 0.1 eV lower, and 2 with one that much higher, by up to 23% of the barrier. ", "host": {"name": "tetragonal W₂N", "structure": "β-Mo₂N type, which is rock salt with ordered vacancies on half the nitrogen sites", "space_group": "I4_1/amd (141)", "r²SCAN lattice constants, Å": [4.288, 4.288, 7.86], "r²SCAN bulk modulus, GPa": 364, "supercell": "96 sites, at least 11.63 Å from their images", "formation energy, eV per atom": {"r²SCAN": -0.11, "PBEsol": -0.22, "RPBE": 0.06, "optB86b-vdW": -0.2}, "r²SCAN mean Bader charges, e": {"W": 0.84, "N": -1.68}}, "values": {"migration barrier, eV": {"r²SCAN": 0.18, "PBEsol": 0.27, "RPBE": 0.25, "optB86b-vdW": 0.24}, "solution energy, eV": {"r²SCAN": 6.15, "PBEsol": 5.85, "RPBE": 5.66, "optB86b-vdW": 5.73}, "highest saddle over the guest's own element, eV": {"r²SCAN": 6.33, "PBEsol": 6.12, "RPBE": 5.9, "optB86b-vdW": 5.97}, "directions": "That barrier is for travel along [0 1 0] or any equivalent.", "migration barrier in all three dimensions, eV": {"r²SCAN": 0.62, "PBEsol": 0.69, "RPBE": 0.67, "optB86b-vdW": 0.63}, "agreement": "r²SCAN, PBEsol, RPBE and optB86b-vdW put the migration barrier from 0.18 to 0.27 eV, a spread of 50% of r²SCAN's value."}, "rates": {"about": "Each is log₁₀ of a rate in s⁻¹, as ν exp(−E/kT) with that functional's energy. ν is 2.2 THz, the frequency in a sine-shaped well of the limiting hop's r²SCAN height, length and mass. That leaves out the entropy and the number of equivalent hops, which can add two or more decades, and an error of 0.1 eV is 0.75 decades at 400 °C. Where the barrier is under a few kT, this law doesn't hold.", "one interstitial's passages over the highest saddle": {"100 °C": {"r²SCAN": 9.9, "PBEsol": 8.7, "RPBE": 9.0, "optB86b-vdW": 9.1}, "400 °C": {"r²SCAN": 11.0, "PBEsol": 10.3, "RPBE": 10.5, "optB86b-vdW": 10.5}, "800 °C": {"r²SCAN": 11.5, "PBEsol": 11.1, "RPBE": 11.2, "optB86b-vdW": 11.2}}}, "the lowest form, in r²SCAN": {"form": "The guest lies off the sites, 1.56 Å from the nearest.", "guest's nearest atoms' distances, Å": {"N": [2.11, 2.12], "W": [2.21, 2.24, 2.27, 2.54]}, "guest's Bader charge, e": 0.64, "guest's Bader volume, Å³": 9.0, "guest's moment, μB": 0.0, "relaxation volume, Å³": 19.7, "atoms around the guest (x y z from it, Å)": "N 1.48 -0.60 1.38; N 1.48 1.44 -0.49; W -0.66 -1.08 1.81; W -0.71 2.02 -0.64; W 1.96 -0.71 -0.90; W -0.60 -0.58 -2.40; W 1.63 1.57 1.62; W -2.70 -0.55 -0.62; W -0.53 -2.79 -0.35; N -0.52 1.57 -2.68; N -2.70 -0.64 1.50; N -2.72 1.63 -0.43; N 1.65 -2.73 -0.50; W 1.58 1.62 -2.59; W -2.66 1.53 1.67"}, "the highest saddle, in r²SCAN": {"on a hop in which": "the guest moves 1.19 Å and an atom of W moves 0.98 Å", "guest's nearest atoms' distances, Å": {"N": [1.97, 2.3, 2.3], "W": [2.13, 2.18, 2.56, 2.56]}, "guest's Bader charge, e": 0.68, "guest's Bader volume, Å³": 8.7, "guest's moment, μB": 0.0, "relaxation volume, Å³": 19.1, "atoms around the guest (x y z from it, Å)": "N 0.00 1.17 -1.58; W 0.00 1.58 1.42; W 0.00 -1.50 -1.59; N -1.93 1.03 0.71; N 1.93 1.03 0.71; W 2.22 -1.17 0.47; W -2.22 -1.17 0.47; W -2.09 1.04 -1.44; W 2.09 1.04 -1.44; W 0.00 -1.18 2.54; W 0.00 -3.23 0.85; W 0.00 3.18 -1.20"}, "path": {"about": "Energies here are r²SCAN's with the quicker settings, over form A, which is the lowest with the final ones. These hops can be repeated without end, and each round advances the guest by 2.14 Å along [0 1 0] on average.", "forms": {"A": {"energy, eV": 0.0, "form": "The guest lies off the sites, 1.56 Å from the nearest."}}, "hops": [{"from": "A", "to": "A", "in which": "the guest moves 1.19 Å and an atom of W moves 0.98 Å", "top, eV": 0.24}, {"from": "A", "to": "A", "in which": "the guest moves 1.38 Å", "top, eV": 0.19}]}, "notes_on_the_results": {"doubts": ["In r²SCAN this ideal crystal would gain by forming vacancies at any chemical potentials, so a real one probably differs from it, and nothing is given for an equilibrium."]}, "run_times": ["r²SCAN relaxation of the perfect supercell, in our DFT code (96 atoms): 58 s on 16 vCPUs (AMD EPYC).", "r²SCAN single points at the full cutoff, on the fine mesh with a search for lower electronic states, and on the coarse mesh, in our DFT code (96 atoms): 834 s on 16 vCPUs (AMD EPYC).", "single points in PBEsol, RPBE, optB86b-vdW, in our DFT code (96 atoms): 110 s on 8 vCPUs (AMD EPYC).", "relaxations of a reference crystal or molecule in each functional, in our DFT code, 8 runs (1 to 6 atoms): 8 to 37 s each on 8 vCPUs (AMD EPYC).", "a search for forms and paths with the learned potential PET-MAD-S 1.6, which only proposes structures (97 atoms): 2,174 s on 8 vCPUs (AMD EPYC).", "a stretch of the search for the lowest path, which is many r²SCAN relaxations and elastic bands, in our DFT code (97 atoms): 482 s on one H100.", "r²SCAN single points at the full cutoff, on the fine mesh with a search for lower electronic states, and on the coarse mesh, in our DFT code, 7 runs (97 atoms): 42 to 55 s each on one H100.", "single points in PBEsol, RPBE, optB86b-vdW, in our DFT code (97 atoms): 45 s on one H100."]}